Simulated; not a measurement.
{"material": "P6₃/mmc Cr₂AlC(0001) on P4/mmm K₂PdCl₄(001)", "family": "metals on semiconductors and insulators", "design": {"substrate": "K2PdCl4", "film": "Cr2AlC", "fit": 1}, "method": "One abrupt interface between two stoichiometric slabs in vacuum, at 0 K, with the film strained to the substrate. Indices are on the axes of each space group's standard setting. Each crystal was relaxed beforehand in r²SCAN+rVV10 in VASP. The learned potential PET-MAD ranked its faces and endings, and with D3 chose the arrangement, and but for magnetic metals and some other magnets set the film's thinning and inner displacements and each slab's far face, which DFT holds as they are. r²SCAN+rVV10 in our DFT code (PAW, 480 eV, dipole correction) relaxed up to 6 Å on each side of the interface, and the same atoms of each slab alone, for up to three pairs of endings. The values are those of the pair with the highest work of separation less the cost of its two cuts, which is the potential's less what the bare slabs gain in DFT. Band edges are those of the unstrained bulk crystals in HSE06, plus any spin–orbit shift from r²SCAN in VASP, lined up by the atoms' potentials in each slab's middle, and followed to the interface along any field there.", "check_against_measurements": {"summary": "The barriers were compared with published measurements on 249 pairs, whatever face was measured and with a pair's two barriers related by its measured gap, and were 0.45 eV off for electrons and 0.53 for holes (root mean square), with the largest misses on wide gaps. Their differences between two substrates under one metal beat predicting none, though for electrons only narrowly without the gaps of over 5 eV, but those between two metals on one substrate didn't: they were 0.44 eV off against 0.38, though 70% of those measured at 0.2 eV or more had the right sign. The works were compared with those of 62 pairs, mostly from liquid drops on ceramics or glass and then raised by 28% (the median by which the solid metals' calculated surface energies exceed their liquids' measured surface tensions), and were 0.76 J/m² too high on average, most of all on nitrides, SiC and diamond, and their differences were worse than predicting none (1.04 against 0.54 J/m²). The dipole is unchecked. Where two metals' barriers were calculated to differ by 0.65 eV or more, the measured difference was typically a third of that, so a ranking of metals is the calculation's, and may not hold in real contacts. The 25 electron barriers that were calculated at 0.6 eV or less, with 1.5 eV or more for holes, were 0.5 eV too low on average. About a fifth of the library was added after this comparison: most of its magnets, ordered alloys and semimetals, every crystal of over 24 atoms, and those with Pr, Nd or a noble gas. Eleven electron barriers with those metals, seven of them Cr's, were then 0.77 eV off, or 0.43 without Cr on BN, which was 2.2 eV too low. Three more were stopped unfinished.", "properties": {"electron barrier": {"bar": "missed, with an error in a change of substrate of 0.63 eV, against a bar of 0.40 and 1.31 for predicting no change", "least_change_taken_as_resolved": "0.65 eV"}, "hole barrier": {"bar": "missed, with an error in a change of substrate of 0.80 eV, against a bar of 0.40 and 1.71 for predicting no change", "least_change_taken_as_resolved": "0.8 eV"}}, "failed": {"a barrier's change between two metals on one substrate": "an error of 0.44 eV, against a bar of 0.40 and 0.38 for predicting no change", "work of separation": "an error in a change of 1.04 J/m², against a bar of 0.45 and 0.54 for predicting no change"}}, "known_limit": "Against measurements of liquid metals on crystals with a gap, this method's works of separation did worse than predicting no change. They are those of ideal, clean faces, and can be many times the measured ones, above all on diamond, SiC and nitrides.", "warnings": ["Cr₂AlC is taken to have no magnetic order, and so has no spin here, whether or not r²SCAN would give it a moment.", "Nothing tests how far the two crystals would react in time, or whether this interface could be grown. Other faces, endings or oxygen contents can give very different values."], "caution": "Some of these results are doubtful; see the notes after them.", "substrate": {"formula": "K2PdCl4", "space_group": "P4/mmm", "lattice_lengths_A": [7.004, 7.004, 4.011], "face": "(001)", "cells_in_the_ending": 1, "outer_planes_before_relaxing": "K, PdCl₄ at 2.0 Å (the cut goes through a plane of K₂, and leaves it partly filled, with K)", "on_the_relaxed_bare_face": "each element's outermost atom lies at a depth of 0.0 Å for K, 1.6 Å for Cl and 1.7 Å for Pd", "hse06_gap_eV": 3.05, "r2scan_rvv10_gap_without_spin_orbit_coupling_eV": 1.65, "spin_orbit_coupling_included": true, "bare_ionisation_energy_eV": 5.07, "bare_electron_affinity_eV": 2.02}, "film": {"formula": "Cr2AlC", "space_group": "P6_3/mmc", "lattice_lengths_A": [2.824, 2.824, 12.603], "face": "(0001)", "cells_in_the_ending": 1, "outer_planes_before_relaxing": "Cr, C at 1.1 Å, Cr at 2.1 Å", "on_the_relaxed_bare_face": "each element's outermost atom lies at a depth of 0.0 Å for Cr, 1.0 Å for C and 4.3 Å for Al", "note": "The lattice lengths are the unstrained crystal's, and the bare levels the strained film's.", "bare_work_function_eV": 4.8}, "fit": "15 cells of Cr₂AlC(0001) on 2 of K₂PdCl₄(001), with [25-70] along [110], in 98.1 Å² and 190 atoms; the film is strained by −0.8% and −4.5% in the plane and +1.3% along its normal", "values": {"electron_barrier_eV": 2.01, "hole_barrier_eV": 1.04, "work_of_separation_J_per_m2": 0.18, "shortest_distance_across_A": 3.54, "interface_dipole_eV": 0.77}, "standard_errors": {"work_of_separation_J_per_m2": 0.02, "electron_barrier_eV": 0.1, "hole_barrier_eV": 0.1, "interface_dipole_eV": 0.08, "shortest_distance_across_A": 0.04}, "definitions": {"electron_barrier_eV": "The substrate's conduction edge less the Fermi level.", "hole_barrier_eV": "The Fermi level less the substrate's valence edge.", "work_of_separation_J_per_m2": "The energy to part the interface into two relaxed slabs, with the film still strained.", "shortest_distance_across_A": "The shortest distance between an atom of the substrate and one of the film.", "interface_dipole_eV": "How far joining raises the film's levels against the substrate's, from where a common vacuum level puts them.", "standard_errors": "Rough allowances for tied endings, a field in a slab, charge in r²SCAN's bands or a semimetal's gap on the k-mesh. They aren't statistical, and leave out the method's own error."}, "search": ["the learned potential PET-MAD, with D3's dispersion, relaxed 32 placings of 2 pairs of endings, and has a work of separation of 0.13 J/m² for this one", "K₂PdCl₄ ends, before relaxing and in one cell of its face, in K, PdCl₄ at 2.0 Å (the cut goes through a plane of K₂, and leaves it partly filled, with K)", "Cr₂AlC ends, before relaxing and in one cell of its face, in Cr, C at 1.1 Å, Cr at 2.1 Å"], "other_endings": ["in the same DFT with Cr₂AlC ending in Al, Cr at 2.1 Å, which ranks 0.01 J/m² behind: electron barrier 1.81 eV, hole barrier 1.23 eV, dipole +0.62 eV and work of separation 0.15 J/m², with a bare work function of 4.46 eV for Cr₂AlC and Al–K nearest across (its joined cell's furthest atom, of K, moved 0.47 Å)", "another pair of endings ties with the first, in this ranking or in the potential's alone, so its values could have come first"], "bonding": "shortest distance across 3.54 Å (Cr–K, the film's atom first); contacts within 1.17 times their covalent radii and 0.7 Å of both atoms' shortest: Cr–K 4.1 per nm² at 3.54–3.63 Å", "structure": {"cell_A": [[7.004, 7.004, 0.0], [-7.004, 7.004, 0.0], [0.0, 0.0, 48.0]], "symbols": "K Pd Cl Cl Cl Cl K K Pd Cl Cl Cl Cl K K Pd Cl Cl Cl Cl K K Pd Cl Cl Cl Cl K K Pd Cl Cl Cl Cl K K Pd Cl Cl Cl Cl K K Pd Cl Cl Cl Cl K K Pd Cl Cl Cl Cl K K Pd Cl Cl Cl Cl K K Pd Cl Cl Cl Cl K Al Cr C Cr Al Cr C Cr Al Cr C Cr Al Cr C Cr Al Cr C Cr Al Cr C Cr Al Cr C Cr Al Cr C Cr Al Cr C Cr Al Cr C Cr Al Cr C Cr Al Cr C Cr Al Cr C Cr Al Cr C Cr Al Cr C Cr Al Cr C Cr Al Cr C Cr Al Cr C Cr Al Cr C Cr Al Cr C Cr Al Cr C Cr Al Cr C Cr Al Cr C Cr Al Cr C Cr Al Cr C Cr Al Cr C Cr Al Cr C Cr Al Cr C Cr Al Cr C Cr Al Cr C Cr", "substrate_atoms": 70, "positions_from_the_learned_potential_A": [[0.01, 3.5, 7.27], [-0.0, 14.01, 9.01], [5.36, 5.36, 8.97], [-5.37, 8.64, 8.97], [1.64, 5.36, 8.98], [-1.65, 8.63, 8.95], [-0.0, 3.5, 11.04], [-3.5, 7.01, 10.93], [0.0, 0.0, 13.01], [5.37, 5.37, 13.01], [1.64, 1.64, 13.01], [1.64, 5.37, 13.01], [-1.64, 8.64, 13.01], [0.0, 3.5, 15.01], [-3.5, 7.0, 15.01], [0.0, 0.0, 17.02], [5.37, 5.37, 17.02], [1.64, 1.64, 17.02], [1.64, 5.37, 17.02], [-1.64, 8.64, 17.02], [0.0, 3.5, 19.02], [-3.5, 7.0, 19.02], [0.0, 0.0, 21.03], [5.37, 5.37, 21.03], [1.64, 1.64, 21.03], [1.64, 5.37, 21.03], [-1.64, 8.64, 21.03], [0.03, 3.5, 23.15], [-3.51, 7.0, 23.02], [-6.99, 7.01, 25.04], [5.37, 5.38, 25.0], [-5.36, 8.64, 25.09], [1.65, 5.36, 25.09], [-1.63, 8.62, 25.0], [-3.48, 6.97, 26.71], [0.01, 10.51, 7.27], [-0.0, 7.0, 9.01], [-1.64, 5.36, 8.97], [1.64, 8.64, 8.97], [-5.36, 5.36, 8.98], [5.36, 8.63, 8.95], [-0.0, 10.51, 11.04], [3.5, 7.01, 10.93], [0.0, 7.0, 13.01], [-1.64, 5.37, 13.01], [1.64, 8.64, 13.01], [1.64, 12.37, 13.01], [5.37, 8.64, 13.01], [-0.0, 10.51, 15.01], [3.5, 7.0, 15.01], [0.0, 7.0, 17.02], [-1.64, 5.37, 17.02], [1.64, 8.64, 17.02], [1.64, 12.37, 17.02], [5.37, 8.64, 17.02], [-0.0, 10.51, 19.02], [3.5, 7.0, 19.02], [0.0, 7.0, 21.03], [-1.64, 5.37, 21.03], [1.64, 8.64, 21.03], [1.64, 12.37, 21.03], [5.37, 8.64, 21.03], [-0.0, 10.5, 23.13], [3.5, 7.01, 23.02], [0.01, 6.99, 25.04], [-1.61, 5.34, 25.05], [1.63, 8.65, 25.04], [1.63, 12.36, 25.04], [-1.61, 1.65, 25.06], [3.52, 7.03, 26.71], [-0.61, 0.69, 40.73], [4.82, 7.69, 38.55], [-1.41, 2.09, 37.46], [-0.65, 0.69, 36.35], [4.78, 7.69, 34.24], [-0.65, 0.69, 32.14], [-1.41, 2.1, 31.02], [4.83, 7.71, 29.95], [-5.28, 6.29, 40.73], [0.15, 13.3, 38.55], [-6.08, 7.69, 37.46], [-5.32, 6.29, 36.35], [0.11, 13.3, 34.24], [-5.32, 6.3, 32.14], [-6.09, 7.7, 31.02], [0.15, 13.3, 29.95], [-2.95, 4.89, 40.73], [-4.52, 4.89, 38.55], [-3.75, 6.29, 37.46], [-2.98, 4.89, 36.35], [-4.56, 4.89, 34.24], [-2.98, 4.9, 32.15], [-3.75, 6.3, 31.02], [-4.52, 4.89, 29.96], [4.06, 6.29, 40.73], [2.49, 6.29, 38.55], [3.25, 7.69, 37.46], [4.02, 6.29, 36.35], [2.45, 6.29, 34.24], [4.03, 6.3, 32.14], [3.26, 7.69, 31.01], [2.48, 6.28, 29.96], [-0.61, 11.9, 40.73], [4.82, 4.89, 38.55], [5.59, 6.29, 37.46], [-0.65, 11.89, 36.35], [4.78, 4.89, 34.24], [-0.65, 11.9, 32.14], [5.59, 6.3, 31.01], [4.82, 4.89, 29.96], [1.72, 10.5, 40.73], [0.15, 10.49, 38.55], [0.92, 11.9, 37.46], [1.69, 10.49, 36.35], [0.11, 10.5, 34.24], [1.69, 10.5, 32.14], [0.92, 11.9, 31.01], [0.15, 10.5, 29.95], [4.06, 9.09, 40.73], [2.49, 9.09, 38.55], [3.25, 10.49, 37.46], [4.02, 9.09, 36.35], [2.45, 9.1, 34.24], [4.02, 9.1, 32.15], [3.25, 10.5, 31.02], [2.49, 9.1, 29.96], [1.72, 4.89, 40.73], [0.15, 4.89, 38.55], [0.92, 6.29, 37.46], [1.69, 4.89, 36.35], [0.11, 4.89, 34.25], [1.69, 4.9, 32.15], [0.92, 6.3, 31.02], [0.15, 4.89, 29.95], [-2.95, 10.5, 40.73], [2.49, 3.49, 38.55], [3.25, 4.89, 37.46], [-2.98, 10.49, 36.35], [2.45, 3.49, 34.25], [-2.98, 10.5, 32.15], [3.25, 4.9, 31.03], [2.48, 3.49, 29.96], [-0.61, 9.09, 40.73], [-2.18, 9.09, 38.55], [-1.41, 10.49, 37.46], [-0.65, 9.09, 36.35], [-2.22, 9.09, 34.24], [-0.65, 9.1, 32.14], [-1.41, 10.5, 31.02], [-2.19, 9.1, 29.96], [1.72, 7.69, 40.73], [0.15, 7.69, 38.55], [0.92, 9.09, 37.46], [1.69, 7.69, 36.35], [0.11, 7.69, 34.24], [1.69, 7.7, 32.14], [0.92, 9.09, 31.01], [0.15, 7.69, 29.95], [1.72, 2.09, 40.73], [0.15, 2.09, 38.55], [0.92, 3.49, 37.46], [1.69, 2.09, 36.35], [0.11, 2.09, 34.25], [1.69, 2.09, 32.15], [0.92, 3.49, 31.03], [0.15, 2.1, 29.95], [-2.95, 7.69, 40.73], [-4.52, 7.69, 38.55], [-3.75, 9.09, 37.46], [-2.98, 7.69, 36.35], [-4.56, 7.69, 34.24], [-2.98, 7.7, 32.14], [-3.75, 9.1, 31.03], [-4.53, 7.71, 29.96], [-0.61, 6.29, 40.73], [-2.18, 6.29, 38.55], [-1.41, 7.69, 37.46], [-0.65, 6.29, 36.35], [-2.22, 6.29, 34.24], [-0.65, 6.3, 32.14], [-1.41, 7.7, 31.01], [-2.17, 6.28, 29.96], [-0.61, 3.49, 40.73], [-2.18, 3.49, 38.55], [-1.41, 4.89, 37.46], [-0.65, 3.49, 36.35], [-2.22, 3.49, 34.25], [-0.64, 3.49, 32.15], [-1.41, 4.89, 31.03], [-2.18, 3.49, 29.96]], "relaxed_positions_A": [[0.01, 3.5, 7.27], [-0.0, 14.01, 9.01], [5.36, 5.36, 8.97], [-5.37, 8.64, 8.97], [1.64, 5.36, 8.98], [-1.65, 8.63, 8.95], [-0.0, 3.5, 11.04], [-3.5, 7.01, 10.93], [0.0, 0.0, 13.01], [5.37, 5.37, 13.01], [1.64, 1.64, 13.01], [1.64, 5.37, 13.01], [-1.64, 8.64, 13.01], [0.0, 3.5, 15.01], [-3.5, 7.0, 15.01], [0.0, 0.0, 17.02], [5.37, 5.37, 17.02], [1.64, 1.64, 17.02], [1.64, 5.37, 17.02], [-1.64, 8.64, 17.02], [0.0, 3.5, 19.02], [-3.5, 7.0, 19.02], [0.0, 0.0, 21.03], [5.37, 5.37, 21.03], [1.64, 1.64, 21.03], [1.64, 5.37, 21.03], [-1.64, 8.64, 21.03], [0.01, 3.5, 23.11], [-3.5, 7.0, 23.0], [-7.0, 7.01, 25.06], [5.39, 5.36, 25.02], [-5.38, 8.66, 25.09], [1.63, 5.35, 25.08], [-1.62, 8.64, 25.02], [-3.48, 7.0, 26.66], [0.01, 10.51, 7.27], [-0.0, 7.0, 9.01], [-1.64, 5.36, 8.97], [1.64, 8.64, 8.97], [-5.36, 5.36, 8.98], [5.36, 8.63, 8.95], [-0.0, 10.51, 11.04], [3.5, 7.01, 10.93], [0.0, 7.0, 13.01], [-1.64, 5.37, 13.01], [1.64, 8.64, 13.01], [1.64, 12.37, 13.01], [5.37, 8.64, 13.01], [0.0, 10.51, 15.01], [3.5, 7.0, 15.01], [0.0, 7.0, 17.02], [-1.64, 5.37, 17.02], [1.64, 8.64, 17.02], [1.64, 12.37, 17.02], [5.37, 8.64, 17.02], [0.0, 10.51, 19.02], [3.5, 7.0, 19.02], [0.0, 7.0, 21.03], [-1.64, 5.37, 21.03], [1.64, 8.64, 21.03], [1.64, 12.37, 21.03], [5.37, 8.64, 21.03], [0.01, 10.5, 23.09], [3.5, 7.01, 23.0], [0.01, 7.0, 25.05], [-1.61, 5.34, 25.07], [1.63, 8.65, 25.06], [1.63, 12.36, 25.05], [-1.61, 1.66, 25.08], [3.52, 7.0, 26.66], [-0.61, 0.69, 40.69], [4.82, 7.7, 38.51], [-1.41, 2.09, 37.43], [-0.65, 0.69, 36.32], [4.77, 7.7, 34.22], [-0.64, 0.69, 32.12], [-1.41, 2.1, 31.0], [4.82, 7.69, 29.97], [-5.28, 6.3, 40.69], [0.15, 13.3, 38.51], [-6.08, 7.7, 37.43], [-5.32, 6.29, 36.32], [0.1, 13.3, 34.22], [-5.31, 6.29, 32.13], [-6.09, 7.7, 31.01], [0.15, 13.3, 29.95], [-2.95, 4.89, 40.69], [-4.52, 4.89, 38.51], [-3.75, 6.3, 37.43], [-2.98, 4.89, 36.32], [-4.57, 4.89, 34.22], [-2.97, 4.89, 32.12], [-3.75, 6.29, 31.02], [-4.51, 4.9, 29.96], [4.06, 6.3, 40.69], [2.49, 6.29, 38.51], [3.25, 7.7, 37.43], [4.02, 6.29, 36.32], [2.44, 6.29, 34.22], [4.03, 6.29, 32.13], [3.25, 7.7, 31.02], [2.49, 6.3, 29.98], [-0.61, 11.9, 40.69], [4.82, 4.89, 38.51], [5.59, 6.3, 37.43], [-0.65, 11.9, 36.32], [4.77, 4.89, 34.22], [-0.64, 11.9, 32.12], [5.59, 6.29, 31.01], [4.81, 4.9, 29.96], [1.72, 10.5, 40.69], [0.15, 10.5, 38.51], [0.92, 11.9, 37.43], [1.69, 10.5, 36.32], [0.1, 10.5, 34.22], [1.69, 10.5, 32.12], [0.92, 11.9, 31.0], [0.15, 10.5, 29.95], [4.06, 9.1, 40.69], [2.49, 9.1, 38.51], [3.25, 10.5, 37.43], [4.02, 9.1, 36.32], [2.44, 9.1, 34.22], [4.03, 9.1, 32.12], [3.25, 10.5, 31.0], [2.49, 9.09, 29.96], [1.72, 4.89, 40.69], [0.15, 4.89, 38.51], [0.92, 6.3, 37.43], [1.69, 4.89, 36.32], [0.1, 4.89, 34.22], [1.69, 4.89, 32.12], [0.92, 6.3, 31.01], [0.15, 4.9, 29.95], [-2.95, 10.5, 40.69], [2.49, 3.49, 38.51], [3.25, 4.89, 37.43], [-2.98, 10.5, 36.32], [2.44, 3.49, 34.22], [-2.97, 10.5, 32.12], [3.25, 4.89, 31.01], [2.49, 3.49, 29.96], [-0.61, 9.1, 40.69], [-2.18, 9.1, 38.51], [-1.41, 10.5, 37.43], [-0.65, 9.1, 36.32], [-2.23, 9.1, 34.22], [-0.64, 9.1, 32.12], [-1.42, 10.5, 31.0], [-2.19, 9.09, 29.96], [1.72, 7.7, 40.69], [0.15, 7.7, 38.51], [0.92, 9.1, 37.43], [1.69, 7.7, 36.32], [0.1, 7.7, 34.22], [1.69, 7.7, 32.13], [0.92, 9.1, 31.0], [0.15, 7.69, 29.95], [1.72, 2.09, 40.69], [0.15, 2.09, 38.51], [0.92, 3.49, 37.43], [1.69, 2.09, 36.32], [0.1, 2.09, 34.22], [1.69, 2.1, 32.12], [0.92, 3.49, 30.99], [0.15, 2.09, 29.95], [-2.95, 7.7, 40.69], [-4.52, 7.7, 38.51], [-3.75, 9.1, 37.43], [-2.98, 7.7, 36.32], [-4.57, 7.7, 34.22], [-2.97, 7.7, 32.13], [-3.75, 9.1, 31.01], [-4.52, 7.69, 29.98], [-0.61, 6.3, 40.69], [-2.18, 6.29, 38.51], [-1.41, 7.7, 37.43], [-0.65, 6.29, 36.32], [-2.23, 6.29, 34.22], [-0.64, 6.29, 32.12], [-1.41, 7.7, 31.01], [-2.19, 6.3, 29.97], [-0.61, 3.49, 40.69], [-2.18, 3.49, 38.51], [-1.41, 4.89, 37.43], [-0.65, 3.49, 36.32], [-2.23, 3.49, 34.22], [-0.64, 3.49, 32.12], [-1.41, 4.89, 31.0], [-2.19, 3.49, 29.95]], "largest_force_eV_per_A": 0.04}, "notes_on_the_results": {"warnings": ["K₂PdCl₄'s bare levels, and so the dipole, are those of its partly filled plane, and may be far from a real surface's. So may the line-up, where the crystals hardly bond."]}, "run_times": ["structure search with the learned potential PET-MAD and D3 (190 atoms): 192 s on 16 vCPUs (AMD EPYC).", "r²SCAN+rVV10 potentials and edges of a bulk crystal in our DFT code (7 atoms): 6 s on 16 vCPUs (Intel Xeon).", "HSE06 band edges of a bulk crystal in our DFT code (7 atoms): 6 s on 16 vCPUs (AMD EPYC).", "r²SCAN+rVV10 relaxation of a slab in our DFT code, 5 runs (70 to 190 atoms): 59 to 851 s each on 16 vCPUs (AMD EPYC, Intel Xeon).", "r²SCAN+rVV10 single point of a slab in our DFT code, 5 runs (70 to 190 atoms): 55 to 1,338 s each on 16 vCPUs (AMD EPYC, Intel Xeon)."]}